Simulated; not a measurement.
{"property": "wetting of a surface by a metal: the energies of its first pseudomorphic layers", "metal": "Os", "substrate": "Cu(110)", "series": ["Whole layers on Cu(110), by the metal", "Whole layers of Os, by the substrate"], "slab": "The slab was cut from the bulk crystal, and its lowest 3 atoms are held. Its cell has 11 atoms.", "method": "Plane-wave PAW DFT, with a dipole correction, a 19×13 k-mesh and 0.15 eV of Gaussian smearing, from which the energies are extrapolated to none. r²SCAN+rVV10 (cutoff 570 eV) chose the structures. PBEsol (420 eV), rev-vdW-DF2 (420 eV) and RPBE (420 eV) relaxed those again wherever they give a value, with no wider search. Each of these has its own lattice constant. In the DFT code each final energy had a search for lower electronic states with collinear spins, which doesn't try every magnetic order. There is no spin–orbit, zero-point or thermal term, and no vibrations were calculated. The free atom is in each method's lowest state, which needn't be the real atom's.", "search": "Each layer has one atom in the face's smallest cell. It was relaxed from each deep hollow of the best stack so far. The stacks of two and three were also built whole on the clean slab, with each layer in either of its two deepest places, and relaxed. Each method then relaxed the best again from a shifted start with no symmetry, while the other places may be saddles. The buried layer began as the first, with its atom and the substrate's top one swapped. The face's smallest cell allows nothing with a longer period, such as a slightly denser or looser layer, a dislocation, a ripple, or an alloy or antiferromagnetic order within a layer, any of which could lie lower. The clean face is unreconstructed too, which favours wetting where the real one reconstructs.", "definitions": "A layer's energy is the best stack's with it less the best without it, for each atom, over the unstrained bulk metal. If the first is negative, a whole layer is lower than large islands on this bare surface, so the metal wets it in equilibrium. If it's positive, this pseudomorphic layer alone doesn't wet.", "known_errors": "This method missed our own mark against measurements. In r²SCAN+rVV10 the first layer's sign gave the observed growth in 29 of 35 pairs, and wrongly said 'wets' in 1 and 'does not wet' in 5, while guessing that metals alone are wetted gets 29. Most of the latter misses are cobalt's. Real growth needn't be in equilibrium, and no nitride or carbide was among those pairs. On twelve of their own faces, metals' layers, which should be zero, were within 0.04 eV of it (about 1% of their cohesive energies). The smallest cell can hold a layer that isn't stable. ", "layers'_energies_over_the_bulk_metal_eV": {"layer 1": {"r²SCAN+rVV10": 2.09, "PBEsol": 2.07, "rev-vdW-DF2": 2.07, "RPBE": 2.07}, "layer 2": {"r²SCAN+rVV10": -0.09, "PBEsol": -0.11, "rev-vdW-DF2": -0.21, "RPBE": -0.43}, "layer 3": {"r²SCAN+rVV10": 1.02, "PBEsol": 0.93, "rev-vdW-DF2": 0.87, "RPBE": 0.8}}, "agreement_on_the_sign": {"layer 1": "all 4 methods agree", "layer 2": "all 4 methods agree", "layer 3": "all 4 methods agree"}, "first_layer's_change_of_the_surface_energy_J_per_m2": {"r²SCAN+rVV10": 3.74, "PBEsol": 3.7, "rev-vdW-DF2": 3.6, "RPBE": 3.48}, "first_layer's_binding_against_free_atoms_eV": {"r²SCAN+rVV10": 6.47, "PBEsol": 7.39, "rev-vdW-DF2": 6.65, "RPBE": 5.52}, "first_layer_buried_under_the_substrate's_top_layer_over_lying_on_it_eV": {"r²SCAN+rVV10": -0.86, "PBEsol": -0.87, "rev-vdW-DF2": -0.84, "RPBE": -0.86}, "free_atom's_unpaired_electrons": {"r²SCAN+rVV10": 4.0, "PBEsol": 4.0, "rev-vdW-DF2": 4.0, "RPBE": 4.0}, "bulk_metal_cohesive_energy_eV": {"r²SCAN+rVV10": 8.56, "PBEsol": 9.46, "rev-vdW-DF2": 8.71, "RPBE": 7.59}, "in_r²SCAN+rVV10": {"surface_cell_ang": [[2.518, 0.0], [0.0, 3.561]], "bulk_metal": "hcp, with a = 2.731 Å and c = 4.309 Å", "principal_strains_of_the_layers_percent": {"against fcc (110) at the same volume per atom": [-6.7, -6.7]}, "clean_slab": {"work_function_eV": 4.39}, "with 1 layer": {"neighbours_beneath_from_the_first_layer_up": ["4 Cu at 2.54 Å and 1 Cu at 2.60 Å, and straight above Cu at a depth of 2.60 Å"], "bader_charges_from_the_first_layer_up_e": [-0.17], "Hirshfeld_moments_from_the_first_layer_up_muB": [0.0], "top_layer's_d_band_centre_within_-10_to_8_eV_of_the_Fermi_level_eV": -1.42, "work_function_eV": 5.51, "atoms_ang": ["Cu 0.000 0.000 2.000", "Cu 1.259 1.780 3.259", "Cu 0.000 0.000 4.518", "Cu 1.259 1.780 5.779", "Cu 0.000 0.000 7.041", "Cu 1.259 1.780 8.302", "Cu 0.000 0.000 9.564", "Cu 1.259 1.780 10.828", "Cu 0.000 0.000 12.085", "Cu 1.259 1.780 13.341", "Cu 0.000 0.000 14.651", "Os 1.259 1.780 15.944"]}, "with 2 layers": {"neighbours_beneath_from_the_first_layer_up": ["4 Cu at 2.66 Å and 1 Cu at 2.71 Å, and straight above Cu at a depth of 2.71 Å", "4 Os at 2.49 Å and 1 Cu at 2.72 Å, and straight above Cu at a depth of 2.72 Å"], "bader_charges_from_the_first_layer_up_e": [-0.06, -0.04], "Hirshfeld_moments_from_the_first_layer_up_muB": [0.0, 0.0], "top_layer's_d_band_centre_within_-10_to_8_eV_of_the_Fermi_level_eV": -1.82, "work_function_eV": 5.25, "atoms_ang": ["Cu 0.000 0.000 2.000", "Cu 1.259 1.780 3.259", "Cu 0.000 0.000 4.518", "Cu 1.259 1.780 5.775", "Cu 0.000 0.000 7.032", "Cu 1.259 1.780 8.290", "Cu 0.000 0.000 9.545", "Cu 1.259 1.780 10.808", "Cu 0.000 0.000 12.051", "Cu 1.259 1.780 13.338", "Cu 0.000 0.000 14.527", "Os 1.260 1.780 16.048", "Os 2.519 3.561 17.242"]}, "with 3 layers": {"neighbours_beneath_from_the_first_layer_up": ["4 Cu at 2.63 Å and 1 Cu at 2.68 Å, and straight above Cu at a depth of 2.68 Å", "4 Os at 2.57 Å and 1 Cu at 2.84 Å, and straight above Cu at a depth of 2.84 Å", "4 Os at 2.57 Å and 1 Os at 2.73 Å, and straight above Os at a depth of 2.73 Å"], "bader_charges_from_the_first_layer_up_e": [-0.1, 0.08, -0.08], "Hirshfeld_moments_from_the_first_layer_up_muB": [0.0, 0.0, 0.0], "top_layer's_d_band_centre_within_-10_to_8_eV_of_the_Fermi_level_eV": -1.81, "work_function_eV": 4.95, "atoms_ang": ["Cu 0.000 0.000 2.000", "Cu 1.259 1.780 3.259", "Cu 0.000 0.000 4.518", "Cu 1.258 1.780 5.774", "Cu -0.002 0.000 7.031", "Cu 1.255 1.780 8.287", "Cu -0.005 0.000 9.546", "Cu 1.252 1.780 10.805", "Cu -0.008 0.000 12.054", "Cu 1.249 1.780 13.335", "Cu -0.012 0.000 14.548", "Os 1.246 1.780 16.017", "Os 2.505 3.561 17.386", "Os 3.764 5.341 18.743"]}, "with the buried layer": {"top_atoms_ang": ["Cu 0.000 0.000 12.102", "Cu 1.259 1.780 13.349", "Os 0.000 0.000 14.792", "Cu 1.259 1.780 16.068"]}}, "run_times": ["r²SCAN+rVV10 relaxation of a bulk metal in the DFT code, 2 runs (1 to 2 atoms): 8 to 18 s each on 8 vCPUs (AMD EPYC).", "r²SCAN+rVV10 relaxation of a clean slab (11 atoms): 84 s on 16 vCPUs (AMD EPYC).", "r²SCAN+rVV10 relaxation of whole layers, with the search for lower states, in the DFT code, 16 runs (12 to 14 atoms): 312 to 1,438 s each on 8 vCPUs (AMD EPYC, Intel Xeon).", "r²SCAN+rVV10 relaxation of whole layers from a shifted start, with no symmetry, in the DFT code, 4 runs (12 to 14 atoms): 101 to 198 s each on 8 vCPUs (AMD EPYC).", "PBEsol relaxation of a bulk metal in the DFT code, 2 runs (1 to 2 atoms): 7 to 9 s each on 8 vCPUs (AMD EPYC).", "PBEsol relaxation of a clean slab (11 atoms): 15 s on 16 vCPUs (AMD EPYC).", "PBEsol relaxation of whole layers, with the search for lower states, in the DFT code, 4 runs (12 to 14 atoms): 88 to 118 s each on 8 vCPUs (AMD EPYC).", "PBEsol relaxation of whole layers from a shifted start, with no symmetry, in the DFT code, 4 runs (12 to 14 atoms): 70 to 125 s each on 8 vCPUs (AMD EPYC).", "rev-vdW-DF2 relaxation of a bulk metal in the DFT code, 2 runs (1 to 2 atoms): 8 to 17 s each on 8 vCPUs (AMD EPYC).", "rev-vdW-DF2 relaxation of a clean slab (11 atoms): 16 s on 16 vCPUs (AMD EPYC).", "rev-vdW-DF2 relaxation of whole layers, with the search for lower states, in the DFT code, 4 runs (12 to 14 atoms): 112 to 173 s each on 8 vCPUs (AMD EPYC).", "rev-vdW-DF2 relaxation of whole layers from a shifted start, with no symmetry, in the DFT code, 4 runs (12 to 14 atoms): 76 to 105 s each on 8 vCPUs (AMD EPYC).", "RPBE relaxation of a bulk metal in the DFT code, 2 runs (1 to 2 atoms): 6 to 9 s each on 8 vCPUs (AMD EPYC).", "RPBE relaxation of a clean slab (11 atoms): 14 s on 16 vCPUs (AMD EPYC).", "RPBE relaxation of whole layers, with the search for lower states, in the DFT code, 4 runs (12 to 14 atoms): 130 to 172 s each on 8 vCPUs (AMD EPYC).", "RPBE relaxation of whole layers from a shifted start, with no symmetry, in the DFT code, 4 runs (12 to 14 atoms): 75 to 106 s each on 8 vCPUs (AMD EPYC).", "r²SCAN+rVV10 single point of a clean slab, with the search for lower states, in the DFT code (11 atoms): 100 s on 16 vCPUs (AMD EPYC).", "r²SCAN+rVV10 states of a free atom in the DFT code (1 atoms): 363 s on 8 vCPUs (AMD EPYC).", "PBEsol single point of a clean slab, with the search for lower states, in the DFT code (11 atoms): 39 s on 16 vCPUs (AMD EPYC).", "PBEsol states of a free atom in the DFT code (1 atoms): 23 s on 8 vCPUs (AMD EPYC).", "rev-vdW-DF2 single point of a clean slab, with the search for lower states, in the DFT code (11 atoms): 42 s on 16 vCPUs (AMD EPYC).", "rev-vdW-DF2 states of a free atom in the DFT code (1 atoms): 43 s on 8 vCPUs (AMD EPYC).", "RPBE single point of a clean slab, with the search for lower states, in the DFT code (11 atoms): 42 s on 16 vCPUs (AMD EPYC).", "RPBE states of a free atom in the DFT code (1 atoms): 55 s on 8 vCPUs (AMD EPYC)."]}